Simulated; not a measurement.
{"series": "The ideal strength of B20 crystals in shear on (0 0 1) along [0 1 0]", "what_changes": "the crystal", "about": "These values are gathered from the members' own records, and the series may have further members that aren't given here. A pair of members is compared in the methods that have both. The methods disagree on it if two put it in opposite orders, each by more than any stated margin, and it's otherwise too close to tell if one is within that margin. Signs are counted likewise. A percentage is null where the mean size is within the margin. Agreement between methods doesn't show that they're right.", "quantities": [{"quantity": "the peak stress, in GPa", "methods_and_checks": ["The ideal strength is the first peak of the true stress against the engineering strain, along a path that keeps the cell's periodicity and the symmetry that the load leaves. It is an upper bound for a crystal with no defects, and real ones usually fail far below it. Each functional followed its own path in VASP 6.6.1 (a patched build). On the cases calculated so far, the main method missed its check against published measurements, most of them taken from abstracts or at second hand: a crystal's lowest limit in shear differed from the stress at an indenter's first pop-in by 38% (1.9 GPa) at the median of 22 crystals, and was the higher in 12, and the order was right in 83% of the pairs whose measurements differ by over 30%."], "members": [{"member": "B20 CoSi", "r2SCAN": 16.8, "PBEsol": 16.0, "RPBE": 14.3}, {"member": "B20 RhSi", "r2SCAN": 11.6, "PBEsol": 11.1, "RPBE": 9.87}], "agreement": {"margin": 0.2, "all methods": {"on_each_member's_sign": {"agree": 2, "disagree": 0}, "on_each_pair's_order": {"agree": 1, "disagree": 0}}, "PBEsol against r2SCAN": {"on_each_member's_sign": {"agree": 2, "disagree": 0}, "on_each_pair's_order": {"agree": 1, "disagree": 0}, "mean_difference": -0.65, "mean_absolute_difference_as_percent_of_the_mean_size": 4.6, "mean_absolute_difference_in_changes_between_members_as_percent_of_their_mean_size": 5.8}, "RPBE against r2SCAN": {"on_each_member's_sign": {"agree": 2, "disagree": 0}, "on_each_pair's_order": {"agree": 1, "disagree": 0}, "mean_difference": -2.12, "mean_absolute_difference_as_percent_of_the_mean_size": 14.9, "mean_absolute_difference_in_changes_between_members_as_percent_of_their_mean_size": 14.8}}}, {"quantity": "the strain at the peak, in per cent", "methods_and_checks": ["The ideal strength is the first peak of the true stress against the engineering strain, along a path that keeps the cell's periodicity and the symmetry that the load leaves. It is an upper bound for a crystal with no defects, and real ones usually fail far below it. Each functional followed its own path in VASP 6.6.1 (a patched build). On the cases calculated so far, the main method missed its check against published measurements, most of them taken from abstracts or at second hand: a crystal's lowest limit in shear differed from the stress at an indenter's first pop-in by 38% (1.9 GPa) at the median of 22 crystals, and was the higher in 12, and the order was right in 83% of the pairs whose measurements differ by over 30%."], "members": [{"member": "B20 CoSi", "r2SCAN": 16.4, "PBEsol": 16.6, "RPBE": 16.7}, {"member": "B20 RhSi", "r2SCAN": 15.7, "PBEsol": 15.8, "RPBE": 15.8}], "agreement": {"margin": 2.0, "all methods": {"on_each_member's_sign": {"agree": 2, "disagree": 0}, "on_each_pair's_order": {"agree": 0, "disagree": 0, "too_close_to_tell": 1}}, "PBEsol against r2SCAN": {"on_each_member's_sign": {"agree": 2, "disagree": 0}, "on_each_pair's_order": {"agree": 0, "disagree": 0, "too_close_to_tell": 1}, "mean_difference": 0.15, "mean_absolute_difference_as_percent_of_the_mean_size": 0.9, "mean_absolute_difference_in_changes_between_members_as_percent_of_their_mean_size": null}, "RPBE against r2SCAN": {"on_each_member's_sign": {"agree": 2, "disagree": 0}, "on_each_pair's_order": {"agree": 0, "disagree": 0, "too_close_to_tell": 1}, "mean_difference": 0.2, "mean_absolute_difference_as_percent_of_the_mean_size": 1.2, "mean_absolute_difference_in_changes_between_members_as_percent_of_their_mean_size": null}}}]}